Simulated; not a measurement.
{"material": "Fm-3m LaBi(100) on Fm-3m ScN(100)", "family": "metals on semiconductors and insulators", "design": {"substrate": "ScN", "film": "LaBi", "fit": 1}, "method": "One abrupt interface between two stoichiometric slabs in vacuum, at 0 K, with the film strained to the substrate. Indices are on the axes of each space group's standard setting. Each crystal was relaxed beforehand in r²SCAN+rVV10 in VASP. The learned potential PET-MAD ranked its faces and endings, and with D3 chose the arrangement, and but for magnetic metals and some other magnets set the film's thinning and inner displacements and each slab's far face, which DFT holds as they are. r²SCAN+rVV10 in our DFT code (PAW, 480 eV, dipole correction) relaxed up to 6 Å on each side of the interface, and the same atoms of each slab alone, for up to three pairs of endings. The values are those of the pair with the highest work of separation less the cost of its two cuts, which is the potential's less what the bare slabs gain in DFT. Band edges are those of the unstrained bulk crystals in HSE06, plus any spin–orbit shift from r²SCAN in VASP, lined up by the atoms' potentials in each slab's middle, and followed to the interface along any field there.", "check_against_measurements": {"summary": "The barriers were compared with published measurements on 249 pairs, whatever face was measured and with a pair's two barriers related by its measured gap, and were 0.45 eV off for electrons and 0.53 for holes (root mean square), with the largest misses on wide gaps. Their differences between two substrates under one metal beat predicting none, though for electrons only narrowly without the gaps of over 5 eV, but those between two metals on one substrate didn't: they were 0.44 eV off against 0.38, though 70% of those measured at 0.2 eV or more had the right sign. The works were compared with those of 62 pairs, mostly from liquid drops on ceramics or glass and then raised by 28% (the median by which the solid metals' calculated surface energies exceed their liquids' measured surface tensions), and were 0.76 J/m² too high on average, most of all on nitrides, SiC and diamond, and their differences were worse than predicting none (1.04 against 0.54 J/m²). The dipole is unchecked. Where two metals' barriers were calculated to differ by 0.65 eV or more, the measured difference was typically a third of that, so a ranking of metals is the calculation's, and may not hold in real contacts. The 25 electron barriers that were calculated at 0.6 eV or less, with 1.5 eV or more for holes, were 0.5 eV too low on average. About a fifth of the library was added after this comparison: most of its magnets, ordered alloys and semimetals, every crystal of over 24 atoms, and those with Pr, Nd or a noble gas. Eleven electron barriers with those metals, seven of them Cr's, were then 0.77 eV off, or 0.43 without Cr on BN, which was 2.2 eV too low. Three more were stopped unfinished.", "properties": {"electron barrier": {"bar": "missed, with an error in a change of substrate of 0.63 eV, against a bar of 0.40 and 1.31 for predicting no change", "least_change_taken_as_resolved": "0.65 eV"}, "hole barrier": {"bar": "missed, with an error in a change of substrate of 0.80 eV, against a bar of 0.40 and 1.71 for predicting no change", "least_change_taken_as_resolved": "0.8 eV"}}, "failed": {"a barrier's change between two metals on one substrate": "an error of 0.44 eV, against a bar of 0.40 and 0.38 for predicting no change", "work of separation": "an error in a change of 1.04 J/m², against a bar of 0.45 and 0.54 for predicting no change"}}, "known_limit": "Against measurements of liquid metals on crystals with a gap, this method's works of separation did worse than predicting no change. They are those of ideal, clean faces, and can be many times the measured ones, above all on diamond, SiC and nitrides. Our DFT code often warns that a k-mesh, which is shifted off Γ, lacks the crystal's symmetry. For 107 bulk crystals with that warning, the HSE06 gaps were within 0.1 eV of VASP's. Its effect on the slabs is untested.", "warnings": ["Nothing tests how far the two crystals would react in time, or whether this interface could be grown. Other faces, endings or oxygen contents can give very different values."], "caution": "Some of these results are doubtful; see the notes after them.", "substrate": {"formula": "ScN", "space_group": "Fm-3m", "lattice_lengths_A": [4.503, 4.503, 4.503], "face": "(100)", "cells_in_the_ending": 1, "outer_planes_before_relaxing": "ScN, ScN at 2.3 Å", "on_the_relaxed_bare_face": "each element's outermost atom lies at a depth of 0.0 Å for N and 0.0 Å for Sc", "hse06_gap_eV": 0.92, "r2scan_rvv10_gap_without_spin_orbit_coupling_eV": 0.32, "spin_orbit_coupling_included": false, "bare_ionisation_energy_eV": 4.22, "bare_electron_affinity_eV": 3.3}, "film": {"formula": "LaBi", "space_group": "Fm-3m", "lattice_lengths_A": [6.63, 6.63, 6.63], "face": "(100)", "cells_in_the_ending": 1, "outer_planes_before_relaxing": "LaBi, LaBi at 3.3 Å", "on_the_relaxed_bare_face": "each element's outermost atom lies at a depth of 0.0 Å for Bi and 0.2 Å for La", "note": "The lattice lengths are the unstrained crystal's, and the bare levels the strained film's.", "bare_work_function_eV": 3.75}, "fit": "1 cell of LaBi(100) on 2 of ScN(100), with [01-1] along [001], in 20.3 Å² and 48 atoms; the film is strained by −3.9% and −3.9% in the plane and +0.3% along its normal", "values": {"electron_barrier_eV": 0.11, "hole_barrier_eV": 0.82, "work_of_separation_J_per_m2": 0.89, "shortest_distance_across_A": 2.8, "interface_dipole_eV": 0.35}, "standard_errors": {"electron_barrier_eV": 0.2, "hole_barrier_eV": 0.2, "interface_dipole_eV": 0.2}, "definitions": {"electron_barrier_eV": "The substrate's conduction edge less the Fermi level.", "hole_barrier_eV": "The Fermi level less the substrate's valence edge.", "work_of_separation_J_per_m2": "The energy to part the interface into two relaxed slabs, with the film still strained.", "shortest_distance_across_A": "The shortest distance between an atom of the substrate and one of the film.", "interface_dipole_eV": "How far joining raises the film's levels against the substrate's, from where a common vacuum level puts them.", "standard_errors": "Rough allowances for tied endings, a field in a slab, charge in r²SCAN's bands or a semimetal's gap on the k-mesh. They aren't statistical, and leave out the method's own error."}, "search": ["the learned potential PET-MAD, with D3's dispersion, relaxed 32 placings, and has a work of separation of 1.11 J/m² for this one", "ScN ends, before relaxing and in one cell of its face, in ScN, ScN at 2.3 Å", "LaBi ends, before relaxing and in one cell of its face, in LaBi, LaBi at 3.3 Å"], "other_endings": [], "bonding": "shortest distance across 2.80 Å (La–N, the film's atom first); contacts within 1.17 times their covalent radii and 0.7 Å of both atoms' shortest: La–N 4.9 per nm² at 2.80 Å, Bi–Sc 19.7 per nm² at 3.64 Å", "structure": {"cell_A": [[3.184, 3.184, 0.0], [-3.184, 3.184, 0.0], [0.0, 0.0, 46.08]], "symbols": "Sc N Sc N Sc N Sc N Sc N Sc N Sc N Sc N Sc N Sc N Sc N Sc N Sc N Sc N Sc N Sc N Sc N Sc N Sc N Sc N La Bi La Bi La Bi La Bi", "substrate_atoms": 40, "positions_from_the_learned_potential_A": [[-1.59, 4.78, 6.58], [0.0, 6.37, 6.56], [-3.18, 3.18, 8.76], [1.59, 1.59, 8.74], [1.59, 1.59, 10.97], [0.0, 0.0, 10.97], [0.0, 0.0, 13.23], [1.59, 1.59, 13.23], [1.59, 1.59, 15.48], [0.0, 0.0, 15.48], [0.0, 6.37, 17.73], [-1.59, 4.78, 17.73], [1.59, 1.59, 19.98], [-3.18, 3.18, 19.98], [-0.0, 6.37, 22.19], [1.59, 1.59, 22.23], [-1.59, 4.78, 24.41], [-3.18, 3.18, 24.45], [-3.18, 3.18, 26.64], [1.59, 1.59, 26.84], [1.59, 4.78, 6.58], [0.0, 3.18, 6.56], [0.0, 3.18, 8.76], [1.59, 4.78, 8.74], [-1.59, 1.59, 10.97], [-0.0, 3.18, 10.97], [0.0, 3.18, 13.23], [1.59, 4.78, 13.23], [1.59, 4.78, 15.48], [0.0, 3.18, 15.48], [0.0, 3.18, 17.73], [1.59, 4.78, 17.73], [1.59, 4.78, 19.98], [0.0, 3.18, 19.98], [0.0, 3.18, 22.19], [-1.59, 1.59, 22.18], [-1.59, 1.59, 24.41], [-0.0, 3.18, 24.45], [0.0, 3.19, 26.64], [1.59, 4.78, 26.49], [1.59, 4.78, 39.39], [1.59, 1.59, 39.52], [1.59, 1.59, 36.2], [1.59, 4.77, 36.16], [-1.6, 1.6, 32.88], [1.58, 1.6, 32.85], [1.59, 1.6, 29.56], [-1.6, 1.6, 29.36]], "relaxed_positions_A": [[-1.59, 4.78, 6.58], [0.0, 6.37, 6.56], [-3.18, 3.18, 8.76], [1.59, 1.59, 8.74], [1.59, 1.59, 10.97], [0.0, 0.0, 10.97], [0.0, 0.0, 13.23], [1.59, 1.59, 13.23], [1.59, 1.59, 15.48], [0.0, 0.0, 15.48], [0.0, 6.37, 17.73], [-1.59, 4.78, 17.73], [1.59, 1.59, 19.98], [-3.18, 3.18, 19.98], [-0.0, 6.37, 22.22], [1.59, 1.59, 22.25], [-1.59, 4.78, 24.45], [-3.18, 3.18, 24.48], [-3.18, 3.18, 26.69], [1.59, 1.59, 26.89], [1.59, 4.78, 6.58], [0.0, 3.18, 6.56], [0.0, 3.18, 8.76], [1.59, 4.78, 8.74], [-1.59, 1.59, 10.97], [0.0, 3.18, 10.97], [0.0, 3.18, 13.23], [1.59, 4.78, 13.23], [1.59, 4.78, 15.48], [0.0, 3.18, 15.48], [0.0, 3.18, 17.73], [1.59, 4.78, 17.73], [1.59, 4.78, 19.98], [0.0, 3.18, 19.98], [0.0, 3.18, 22.22], [-1.59, 1.59, 22.19], [-1.59, 1.59, 24.46], [-0.0, 3.18, 24.48], [0.0, 3.18, 26.69], [1.59, 4.78, 26.52], [1.59, 4.78, 39.59], [1.59, 1.6, 39.73], [1.59, 1.59, 36.4], [1.59, 4.78, 36.37], [-1.59, 1.59, 33.04], [1.59, 1.59, 33.05], [1.59, 1.59, 29.69], [-1.59, 1.59, 29.55]], "largest_force_eV_per_A": 0.032}, "notes_on_the_results": {"warnings": ["The Fermi level has reached r²SCAN's own conduction band, whose carriers hold it back, so the barriers are less sure. The edges are read just behind the relaxed atoms.", "LaBi has few states at its Fermi level, which its faces, strain or doping can therefore move, and it's calculated without spin–orbit coupling."]}, "run_times": ["structure search with the learned potential PET-MAD and D3 (48 atoms): 95 s on 16 vCPUs (AMD EPYC).", "r²SCAN+rVV10 potentials and edges of a bulk crystal in our DFT code (2 atoms): 3 s on 16 vCPUs (AMD EPYC).", "HSE06 band edges of a bulk crystal in our DFT code (2 atoms): 4 s on 16 vCPUs (AMD EPYC).", "r²SCAN+rVV10 relaxation of a slab in our DFT code, 3 runs (8 to 48 atoms): 32 to 223 s each on 16 vCPUs (Intel Xeon).", "r²SCAN+rVV10 single point of a slab in our DFT code, 3 runs (8 to 48 atoms): 37 to 304 s each on 16 vCPUs (Intel Xeon)."]}